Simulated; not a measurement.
{"property": "nucleation of a metal on a surface: a small cluster, flat against heaped", "metal": "Mo", "atoms": 4, "substrate": "TiN(111), with a full layer of NH in the places of the next N", "series": ["Mo clusters on TiN(111), with a full layer of NH in the places of the next N, by the number of atoms", "Clusters of 4 atoms on TiN(111), with a full layer of NH in the places of the next N, by the metal", "Clusters of 4 Mo atoms, by the substrate"], "slab": "The slab was cut from the bulk crystal, with 7 atomic layers, of which 4 are Ti. The lowest 3 are held at the bulk's places. A held layer of O covers its back. Its cell has 120 atoms. The full, ordered layer is an idealised ending.", "method": "Plane-wave PAW DFT, with a dipole correction, a 3×3 k-mesh and 0.15 eV of Gaussian smearing, from which the energies are extrapolated to none. r²SCAN+rVV10 (cutoff 570 eV) chose the structures. RPBE (510 eV) and PBEsol (510 eV) relaxed those again wherever they give a value, with no wider search. All are on r²SCAN+rVV10's lattice. In the DFT code each final energy had a search for lower electronic states with collinear spins, which doesn't try every magnetic order. There is no spin–orbit, zero-point or thermal term, and no vibrations were calculated. The free atom is in each method's lowest state, which needn't be the real atom's.", "search": "The learned potentials PET-MAD-S v1.6.0 and PET-OMat-S v1.0.0 (with D3) and a third one relaxed 522 random, grown and altered starts, some of them as deep as the lone adatom, and any that split or came within 4.3 Å of its periodic image was dropped. r²SCAN+rVV10 at 450 eV on a 2×2 k-mesh shifted off Γ began to relax 27 of their low structures, and went on with 14, of which 6 had the full settings. A potential also chose some of the relaxations' steps, but every structure here ends on DFT's own forces (at most 0.06 eV/Å, or 0.08 in the other relaxed methods).", "definitions": "A cluster is heaped if an atom sits on top of others, or stands over 1.2 Å above one and clearly further from the slab, so an upright one counts. Any other is called flat, and can be tilted, puckered or even three-dimensional. Either may be a saddle. One under which a bond of the slab has parted counts apart, as reacted. Reactions, alloying and defects weren't searched for. But for their difference, the energies are of the lower of flat and heaped, and a positive binding is a gain.", "known_errors": "This method missed our own marks against measurements. In r²SCAN+rVV10, dimers' binding on metals had a median error of 47% (0.09 eV; always guessing the measured median gives 34%), too strong in 6 of 14, with the right sign in 10 of 11 changes over 0.1 eV. Lone atoms' binding, nearly all on metals, had a median error of 26% (0.53 eV; always guessing the measured median gives 15%), too strong in 21 of 26, with the right sign in 48 of 62 changes over 0.1 eV. Whether the flat cluster of six is the lower gave the observed wetting in 50 of 59 pairs, and wrongly said 'wets' in 9 and 'does not wet' in 0, while guessing that metals alone are wetted gets 50. No nitride, silica or passivated face was among these. A search of twice the effort from another seed, on 25 random pairs of this sort, ended over 0.1 eV lower for 8 of 129 structures and as much higher for 1 (by at most 1.2 eV, or 11% of that one's binding against free atoms). It found 6 forms that the first hadn't, and missed 3. With a denser mesh (and a metal one layer thicker) or a wider sheet, the binding per atom of 12 clusters of four against free atoms moved by at most 0.09 eV (2%). Heaped less flat moved by at most 0.11 eV (10% of its mean size), but for one case whose new search missed the lowest heap, by 2.0 eV.", "doubts": ["Some of these results are doubtful; see the notes after them."], "note": "Its flat form's atoms differ in height by 1.2 Å, so that form isn't a level layer.", "energies_eV": {"heaped less flat, for the whole cluster (positive if flat is lower)": {"r²SCAN+rVV10": -3.09, "RPBE": -3.08, "PBEsol": -3.64}, "binding per atom, against lone adatoms": {"r²SCAN+rVV10": 0.89, "RPBE": 0.88, "PBEsol": 0.77}, "binding of the last atom, against a lone adatom": {"r²SCAN+rVV10": 1.9, "RPBE": 1.79, "PBEsol": 2.04}, "energy per atom over the bulk metal": {"r²SCAN+rVV10": 2.52, "RPBE": 2.31, "PBEsol": 2.19}, "binding per atom, against free atoms": {"r²SCAN+rVV10": 3.46, "RPBE": 3.34, "PBEsol": 4.93}, "binding against two clusters, of 2 and 2 atoms": {"r²SCAN+rVV10": 2.86, "RPBE": 2.83, "PBEsol": 2.61}}, "agreement_on_the_sign": {"heaped less flat, for the whole cluster (positive if flat is lower)": "all 3 methods agree", "binding per atom, against lone adatoms": "all 3 methods agree"}, "reacted_over_the_lowest_intact_in_r²SCAN+rVV10_eV": -3.9, "structures_in_r²SCAN+rVV10": {"surface_cell_ang": [[10.35, 0.0], [-5.17, 8.96]], "flat": {"shape": "planar", "raised_atoms": 0, "distances_between_neighbours_ang": [2.15, 2.23, 2.52, 2.54, 2.73], "each_atom's_nearest_in_the_slab_ang": ["N 2.02, H 2.29", "N 2.26, H 2.36", "N 2.02, N 2.03, N 2.16", "N 2.13, H 2.31"], "heights_over_the_clean_slab's_highest_atom_but_H_ang": [1.89, 2.26, 1.16, 2.36], "largest_move_of_a_slab_atom_but_H_ang": 0.47, "bader_charge_e": 1.79, "atoms'_Hirshfeld_moments_muB": [0.9, -0.9, -0.2, 0.9], "moment_of_the_cell_muB": 0.7, "work_function_eV": 3.79, "binding_within_the_cluster_lifted_off_and_frozen_eV": 7.0, "binding_of_that_frozen_cluster_to_the_slab_eV": 3.76, "distance_to_its_periodic_image_ang": 7.4, "atoms_from_its_middle_ang": ["Mo -1.38 -0.19 -0.03", "Mo 0.18 -1.74 0.34", "Mo -0.09 1.84 -0.76", "Mo 1.30 0.09 0.45"], "nearest_slab_atoms_ang": ["N -1.86 -0.99 -1.82", "N 1.20 0.56 -1.63", "N -1.85 2.14 -1.73", "N 0.82 3.51 -1.77", "N 0.81 -2.38 -1.73", "H -2.13 -1.89 -1.38", "H 2.18 0.95 -1.50", "H 1.54 -2.89 -1.20", "H 1.17 4.02 -0.95", "H -2.59 2.35 -1.05", "Ti -0.89 0.59 -2.94", "H 3.54 -1.00 -0.89", "Ti -0.92 3.58 -2.99", "Ti 1.76 2.12 -3.09", "H -1.70 -4.01 -0.89", "H -4.42 0.58 -0.90", "N 3.46 -0.93 -1.91", "H 3.55 2.24 -0.91"]}, "heaped": {"shape": "three-dimensional", "raised_atoms": 1, "distances_between_neighbours_ang": [2.41, 2.41, 2.42, 2.7, 2.7, 2.7], "each_atom's_nearest_in_the_slab_ang": ["N 2.03, N 2.03, N 2.12", "N 2.03, N 2.03, N 2.12", "N 2.03, N 2.03, N 2.12", "N 3.36"], "heights_over_the_clean_slab's_highest_atom_but_H_ang": [1.15, 1.15, 1.15, 2.99], "largest_move_of_a_slab_atom_but_H_ang": 0.49, "bader_charge_e": 2.35, "atoms'_Hirshfeld_moments_muB": [0.0, 0.0, 0.0, 0.0], "moment_of_the_cell_muB": 0.0, "work_function_eV": 3.18, "binding_within_the_cluster_lifted_off_and_frozen_eV": 5.89, "binding_of_that_frozen_cluster_to_the_slab_eV": 7.96, "distance_to_its_periodic_image_ang": 8.1, "atoms_from_its_middle_ang": ["Mo 0.78 1.35 -0.46", "Mo 0.78 -1.35 -0.46", "Mo -1.56 0.00 -0.46", "Mo 0.00 0.00 1.38"], "nearest_slab_atoms_ang": ["N -1.03 -1.79 -1.27", "N -1.03 1.79 -1.27", "N 2.07 0.00 -1.27", "N -3.45 0.00 -1.44", "N 1.72 -2.98 -1.44", "N 1.72 2.98 -1.44", "H -1.44 -2.49 -0.62", "H 2.88 0.00 -0.62", "H -1.44 2.50 -0.62", "H 2.06 3.57 -0.67", "H -4.13 0.00 -0.67", "H 2.06 -3.58 -0.67", "Ti 0.00 0.00 -2.76", "Ti 2.64 -1.50 -2.71", "Ti -2.62 1.54 -2.71", "Ti -0.02 -3.04 -2.71", "Ti -2.62 -1.54 -2.71", "Ti -0.02 3.04 -2.71", "Ti 2.64 1.50 -2.71"]}, "reacted": {"shape": "planar", "distances_between_neighbours_ang": [2.6, 2.69, 2.74, 2.9, 3.02], "each_atom's_nearest_in_the_slab_ang": ["H 1.92, H 1.96, N 1.99, N 2.10, N 2.15", "H 1.92, H 1.99, N 2.01, N 2.08, N 2.15", "H 1.94, N 1.95, N 2.06, N 2.13", "H 1.93, N 1.95, N 1.96, H 1.99, N 2.06"], "heights_over_the_clean_slab's_highest_atom_but_H_ang": [1.17, 1.26, 1.07, 1.02], "slab_bonds_parted": {"H–N": 3}, "largest_move_of_a_slab_atom_but_H_ang": 0.85, "bader_charge_e": 4.66, "atoms'_Hirshfeld_moments_muB": [0.3, 1.2, 0.2, 0.0], "moment_of_the_cell_muB": 1.9, "work_function_eV": 3.4, "distance_to_its_periodic_image_ang": 5.5, "atoms_from_its_middle_ang": ["Mo -0.12 1.38 0.04", "Mo -0.05 -1.36 0.13", "Mo -2.35 0.04 -0.06", "Mo 2.53 -0.06 -0.11"], "nearest_slab_atoms_ang": ["H 1.62 -1.28 1.07", "H 1.54 1.27 0.99", "H -0.91 0.05 1.24", "N -1.77 -1.56 -1.02", "N 3.49 -1.48 -1.02", "N 0.81 0.01 -1.06", "N 3.49 1.55 -0.96", "N -2.04 2.03 -0.51", "N -4.27 0.04 -0.98", "N 0.83 3.01 -1.00", "N 0.81 -2.95 -1.04", "H 1.22 -3.44 -0.24", "H -4.84 -0.11 -0.14", "H 1.27 3.48 -0.20", "H 3.81 2.17 -0.22", "Ti 1.76 -1.46 -2.21", "H -2.47 2.68 0.15", "Ti -0.90 0.04 -2.29", "Ti 1.75 1.52 -2.19", "Ti 4.34 0.04 -2.21", "Ti -0.93 3.00 -2.07", "Ti -3.42 1.59 -2.13", "Ti -3.43 -1.49 -2.22", "Ti -0.92 -2.97 -2.18", "N 2.60 0.04 -3.45", "N -2.60 0.04 -3.44"]}}, "lone_adatom": {"binding_against_the_free_atom_eV": {"r²SCAN+rVV10": 2.57, "RPBE": 2.47, "PBEsol": 4.16}, "in_r²SCAN+rVV10": {"each_atom's_nearest_in_the_slab_ang": ["N 1.97, N 1.97, N 1.97"], "heights_over_the_clean_slab's_highest_atom_but_H_ang": [0.9], "largest_move_of_a_slab_atom_but_H_ang": 0.22, "bader_charge_e": 0.92, "atoms'_Hirshfeld_moments_muB": [0.0], "moment_of_the_cell_muB": 0.0, "work_function_eV": 2.52}}, "free_atom's_unpaired_electrons": {"r²SCAN+rVV10": 6.0, "RPBE": 6.0, "PBEsol": 6.0}, "bulk_metal_cohesive_energy_eV": {"r²SCAN+rVV10": 5.99, "RPBE": 5.65, "PBEsol": 7.12}, "clean_slab_in_r²SCAN+rVV10": {"work_function_eV": 2.51}, "other_runs": "Those of the lone adatom, the clean slab and the other references are in this pair's record of two atoms, and each smaller cluster's in its own.", "notes_on_the_results": {"doubts": ["With 1, 2, 3 and 4 Mo a reacted structure lies lower in r²SCAN+rVV10, so the intact ones that the energies use are only metastable."]}, "run_times": ["relaxations with a learned potential, and not DFT, 5 runs (124 atoms): 1 to 28 s each on one shared H100.", "search for a cluster's structures on the learned potential PET-MAD-S v1.6.0 (124 atoms): 1,312 s on 8 vCPUs (AMD EPYC).", "search for a cluster's structures on the learned potential PET-OMat-S v1.0.0 (124 atoms): 759 s on 8 vCPUs (AMD EPYC).", "r²SCAN+rVV10 points of a first look at a cluster, in the DFT code, 8 runs (124 atoms): 184 to 444 s each on 16 vCPUs (AMD EPYC).", "r²SCAN+rVV10 points of a first look at a cluster (first steps chosen on PET-MAD-S v1.6.0, corrected to them), in the DFT code, 5 runs (124 atoms): 168 to 287 s each on 16 vCPUs (AMD EPYC, Intel Xeon).", "r²SCAN+rVV10 points of a first look at a cluster (first steps chosen on PET-OMat-S v1.0.0, corrected to them), in the DFT code, 9 runs (124 atoms): 209 to 632 s each on 16 vCPUs (AMD EPYC, Intel Xeon).", "r²SCAN+rVV10 points that relax a cluster (first steps chosen on PET-OMat-S v1.0.0, corrected to them), in the DFT code, 4 runs (124 atoms): 247 to 603 s each on 16 vCPUs (AMD EPYC).", "r²SCAN+rVV10 points that relax a cluster (first steps chosen on PET-MAD-S v1.6.0, corrected to them), in the DFT code (124 atoms): 148 s on 8 vCPUs (AMD EPYC).", "r²SCAN+rVV10 points that relax a cluster (first steps chosen on PET-OMat-S v1.0.0, corrected to them), in the DFT code, 3 runs (124 atoms): 299 to 592 s each on 8 vCPUs (AMD EPYC).", "r²SCAN+rVV10 points that relax a cluster, with the search for lower states (first steps chosen on PET-OMat-S v1.0.0, corrected to them), in the DFT code, 3 runs (124 atoms): 801 to 1,356 s each on 32 vCPUs (AMD EPYC).", "r²SCAN+rVV10 points that relax a cluster, with the search for lower states (first steps chosen on PET-MAD-S v1.6.0, corrected to them), in the DFT code, 2 runs (124 atoms): 811 to 1,980 s each on 32 vCPUs (AMD EPYC, Intel Xeon).", "search for a cluster's structures at the lone adatom's depth, on the learned potential PET-MAD-S v1.6.0, 3 runs (124 atoms): 122 to 200 s each on 16 vCPUs (AMD EPYC, Intel Xeon).", "search for a cluster's structures at the lone adatom's depth, on the learned potential PET-OMat-S v1.0.0, 3 runs (124 atoms): 82 to 108 s each on 16 vCPUs (Intel Xeon).", "r²SCAN+rVV10 points that relax a cluster (first steps chosen on PET-MAD-S v1.6.0, corrected to them), in the DFT code (124 atoms): 110 s on 16 vCPUs (Intel Xeon).", "r²SCAN+rVV10 points of a first look at a cluster (first steps chosen on PET-MAD-S v1.6.0, corrected to them), in the DFT code, 3 runs (124 atoms): 27 to 52 s each on one H100.", "r²SCAN+rVV10 points of a first look at a cluster (first steps chosen on PET-OMat-S v1.0.0, corrected to them), in the DFT code, 2 runs (124 atoms): 22 to 37 s each on one H100.", "r²SCAN+rVV10 points that relax a cluster (first steps chosen on PET-MAD-S v1.6.0, corrected to them), in the DFT code, 3 runs (124 atoms): 24 to 48 s each on one H100.", "r²SCAN+rVV10 points that relax a cluster, with the search for lower states (first steps chosen on PET-MAD-S v1.6.0, corrected to them), in the DFT code (124 atoms): 70 s on one H100.", "RPBE points that relax a cluster, with the search for lower states (first steps chosen on PET-OMat-S v1.0.0, corrected to them), in the DFT code (124 atoms): 1,458 s on 32 vCPUs (AMD EPYC).", "PBEsol points that relax a cluster, with the search for lower states (first steps chosen on PET-OMat-S v1.0.0, corrected to them), in the DFT code (124 atoms): 854 s on 32 vCPUs (AMD EPYC).", "r²SCAN+rVV10 single points of a cluster lifted off its slab, with the search for lower states, in the DFT code, 2 runs (4 atoms): 226 to 372 s each on 8 vCPUs (AMD EPYC).", "RPBE points that relax a cluster, with the search for lower states (first steps chosen on PET-MAD-S v1.6.0, corrected to them), in the DFT code (124 atoms): 267 s on 32 vCPUs (AMD EPYC).", "PBEsol points that relax a cluster, with the search for lower states (first steps chosen on PET-MAD-S v1.6.0, corrected to them), in the DFT code (124 atoms): 267 s on 32 vCPUs (AMD EPYC)."]}